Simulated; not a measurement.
{"formula": "K6CaCl8", "space_group": "Fm-3m", "property": "Bader charges", "method": {"name": "r²SCAN+rVV10, with Bader's analysis of the density", "program": "our DFT code", "known_error": "In our tests on over 100 crystals, our DFT code's and VASP's mean charges of an element differed by 0.01 e in the median, and by about 0.3 e at most, in perchlorates, where our DFT code's match a calculation with all the electrons."}, "notes": ["A Bader charge is not an oxidation state: in a salt it's usually smaller, and in an alloy it also counts how the atoms share the space.", "Our own script averages the atoms' charges, and gives any maximum of the density on a bond between two like atoms of a non-metal or metalloid to those atoms.", "The remaining notes are on the crystal's structure and ground state.", "The gap of a halide in r²SCAN+rVV10 is typically 25 to 35% too narrow, by our tests."], "values": {"mean_charges_e": {"K": 0.85, "Ca": 1.59, "Cl": -0.84}, "mean_basin_volumes_Å3": {"K": 21.3, "Ca": 13.1, "Cl": 37.1}}, "structure": {"cell": {"a": 12.403}, "sites": [["K", "24d", 0, 0.25, 0.25], ["Ca", "4a", 0, 0, 0], ["Cl", "8c", 0.25, 0.25, 0.25], ["Cl", "24e", 0.2213, 0, 0]], "relaxed_in": "r²SCAN+rVV10", "starting_structure": "a guess, made by putting other elements into another crystal's structure, and relaxing or resizing it with learned potentials"}, "ground_state": {"method": "r²SCAN+rVV10", "program": "our DFT code", "energy_above_hull_meV_per_atom": 9, "magnetic_order": "none"}, "notes_on_the_results": {"notes": ["The basins leave out 8% of the cell, where the density is under 0.001 electrons per bohr³."]}, "run_times": {"this_property": ["Our DFT code, r²SCAN+rVV10 single point with Bader charges (15 atoms, 5×5×5 k-mesh): 30 s on 4 vCPUs (Intel Xeon)."]}}